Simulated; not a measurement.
{"film": "amorphous Ga₂O₃", "defect": "one Cl in place of an O", "series": "Cl atoms in place of O in amorphous Ga₂O₃, from site to site", "method": "Plane-wave PAW DFT in our DFT code, at the one k-point (¼, ¼, ¼) and at the film's own fixed lattice. r²SCAN found the structures, with the middle of a smooth cutoff at 330 eV in the searches and then at 540 eV. HSE06, DD-PBE0 and HISS are single points at those structures, at 510 eV. DD-PBE0 has 1/ε∞ = 0.307 of exact exchange, by the film's calculated ε∞, and HISS is a double range-separated hybrid. An even number of electrons was relaxed without spin, and then tested for a lower magnetic state in r²SCAN, but not in the hybrids. \"HSE06, relaxed\" is no single point, but has each structure converged again in HSE06. At each charge DFT relaxed starting structures about the site. Where a first round of those gave a form of the wanted sort, with an even number of electrons, a learned potential proposed more. The lowest form of that sort was taken, which needn't be the lowest in the cell. Where hops were searched, it then settled, step by step, into any lower minimum that it reaches with its charge kept, either over less than 0.2 eV or, if that minimum is no hop away, by a way no higher than its lowest hop. The film wasn't annealed about it. At +1 it's the ion Cl⁻ at the chosen O's site, or within 2.5 Å of it. At −1, r²SCAN searched for a form that traps two further electrons on metals, of which one lies within 4.2 Å of that site or of the ion. Where there is none, or the level (+1/−1) lies over the conduction edge, it's a shallow donor as far as this search shows, and any such trap is at most metastable. Its starts had the ion at or beside its site, so that form and level are for an ion that has had no time to diffuse away. Parting into a neutral vacancy and a distant ion is often lower, and is estimated apart, where both were calculated. That adds the vacancy's formation energy to that of the added ion that is its cell's lowest in r²SCAN, with no interaction or barrier. Charge 0 wasn't searched, since all three traps of one electron that we tested gave it to the band in a larger cell. A hop moves the defect by over 1.5 Å, or changes which anions are bonded to each other. It keeps its charge all the way, and in r²SCAN has a barrier back of at least 0.15 eV. Ways on which the charge leaves for a band weren't aimed at, and don't count. A move of under 2.5 Å counts only if the ion both loses a metal and gains one. Changing places with an O was hardly searched. A hop may only cross the void that it's in, and leaving that can take several times as much, so the lowest doesn't show how mobile it is. Its hops were aimed at places between the film's atoms. Most leave its own site vacant, though an O may move in. Those by way of a second vacancy, which may be far lower, weren't searched. A hop's barrier is r²SCAN's highest saddle over the start, with no zero-point energy or correction for images. Where it has several, those within 0.1 eV of that one were tested too, and some lower ones, as where its prefactor is large. Its rate adds the waiting time over any of them that lengthens the wait by a quarter or more in some method. An untested one may still be the slowest. A rate is along that one way, and counts no time in any minimum but the start. A hop's end may fall further. A single hop may be undone, so these aren't the activation energies of diffusion. Climbing-image nudged elastic bands (NEBs) ran towards the likeliest neighbouring minima. A saddle was sought at each hump, and any that converged was relaxed down both sides, until saddles, or NEBs with no hump, joined the two ends, or a few rounds had run. The lowest hops found are given, with each sort of end in turn. Rates are from harmonic transition-state theory with quantum modes and no thermal expansion, times Skodje and Truhlar's tunnelling factor for a parabolic barrier. A prefactor is one saddle's rate divided by exp(−barrier/kT), so it includes the zero-point energy, which the barrier leaves out. Every method's rate has r²SCAN's prefactor, in which any other mode within 15 cm⁻¹ of zero counts as 15. The modes are the whole cell's, at the lower cutoff. Structures and charges are r²SCAN's. A way that was still unjoined after a few rounds of NEBs was dropped, unless those put it under every joined hop, in which case more were run. In, Ga and Zn count as bonded to O, F or N within 2.65, 2.35 and 2.5 Å, and to Cl within 0.35 more. Two anions are bonded within 2.1 Å, or 2.3 with Cl. A metal's count of O leaves out an added O₂. Its bond to O is broken or made if it passes that length by 0.15 Å on both sides.", "film's_making": "The film is modelled by 8 cubic, periodic and stoichiometric cells of 180 atoms, with no surface and no hydrogen of their own. A learned potential cooled each from a melt, at 10 K/ps from 1,900 to 700 K, at no pressure. r²SCAN relaxed the cells to zero pressure, though a cube keeps a shear stress of about 1 GPa, and aged them: it put a vacancy (neutral, and +2) or a proton at each O, or a hydride beside each metal atom, relaxed, undid that and relaxed again, and kept any form that was over 0.04 eV lower with no O–O or metal–metal bond. A wider search can still find lower ones. A sputtered or ALD film isn't made so, and its structure may differ.", "known_errors": "At 14 sites of seven such defects in two compositions, r²SCAN's search was repeated with about twice the starts and paths. Two, of F and Cl in an O's place, found lower starts and hadn't ended. Of the others' 14 lowest barriers, eight stayed within 0.05 eV, and six fell, by 3 to 23%, so a lower hop is often missed. Converged again in cells four times as large, in r²SCAN at the lower cutoff, 13 barriers moved by 0.06 eV (root mean square; 4% of their mean), and one of them by about 20%. Another, which moves 26 atoms, didn't converge there. At the same structures, 94 r²SCAN barriers, none of them O₂'s, differed in VASP by 0.05 eV (root mean square; 4% of their mean), and the oxide ion's by 9%. Against the RPA at the same structures, 131 barriers of F, Cl, N₂ and the oxide ion differed by 8% in r²SCAN, 4% in HSE06, 5% in DD-PBE0 and 14% in HISS (root mean squares, over their mean of 1.3 eV). These defects' prefactors weren't tested, and nor was the harmonic approximation.", "lab_check": "We know of no measured barrier or rate that is surely this defect's, so these values are unchecked.", "cell": {"atoms": "Ga72 O108", "side_Å": 12.88, "film's_density_g/cm³": 5.26}, "site": "cell 2, site 148 (Ga3), an O that was chosen at random, apart from its cell's others", "charges": [{"charge": "+1", "start": {"it_is": "a chloride ion", "its_anions": [{"atom": "Cl", "its_metals_(and_how_many_O_each_has)": "Ga at 2.31 Å (4 O), Ga at 2.43 Å (4 O), Ga at 2.43 Å (4 O)", "Bader_charge_e": -0.62}]}, "search": "18 relaxations at neighbouring places, 25 NEBs and 13 saddles, some of which may be the same", "hops": [{"hop": "Cl moves to another place", "its_move_Å": 1.86, "its_metals": {"kept": "none", "lost": "Ga3", "gained": "Ga2"}, "from_its_site_at_the_start_and_the_end_Å": [0.7, 2.5], "an_O_ends_within_1_Å_of_where_it_was": false, "saddles_on_the_way": 3, "at_the_highest": "a rearrangement on the way", "film's_change": {"furthest_move": "O by 2.61 Å", "move_over_0.5_Å": "5 O, 1 Cl and 2 Ga", "bonds_broken": "5 Ga–O", "bonds_made": "5 Ga–O"}, "saddle": {"its_unstable_mode_moves_most": "O", "its_anions": [{"atom": "Cl", "its_metals_(and_how_many_O_each_has)": "Ga at 2.30 Å (4 O), Ga at 2.45 Å (5 O), Ga at 2.66 Å (4 O)", "Bader_charge_e": -0.66}], "moving_O's_metals": "Ga at 1.94 Å (5 O), Ga at 1.96 Å (4 O), Ga at 2.34 Å (5 O), Ga at 2.35 Å (5 O)", "atoms_within_3.5_Å_of_the_moving_O_xyz": "O 0.00 0.00 0.00; Ga 1.27 1.28 0.72; Ga 0.10 -1.87 -0.61; Ga -2.32 -0.08 -0.36; Ga 0.21 1.26 -1.97; Ga -0.93 -0.17 2.33; O -1.70 -1.88 -0.21; O -1.72 1.24 -1.53; O 0.66 0.77 2.44; O 0.81 2.43 -0.72; O 2.81 0.38 0.27; O 1.83 -2.23 -0.25; Cl -0.21 -1.03 -2.73; O -2.58 0.17 1.48; O -0.89 -2.05 2.42", "imaginary_wavenumber_cm⁻¹": 154}, "end": {"it_is": "a chloride ion", "its_anions": [{"atom": "Cl", "its_metals_(and_how_many_O_each_has)": "Ga at 2.48 Å (4 O), Ga at 2.51 Å (4 O)", "Bader_charge_e": -0.7}]}, "end_over_the_start_eV": {"r²SCAN": -0.78, "HSE06": -0.81, "DD-PBE0": -0.85, "HISS": -0.94}, "barrier_eV": {"r²SCAN": 0.5, "HSE06": 0.48, "DD-PBE0": 0.48, "HISS": 0.51, "HSE06, relaxed": 0.48}, "barrier's_range_across_methods": {"eV": 0.03, "percent_of_their_mean": 7}, "zero-point_change_eV": -0.01, "rates": {"100 °C": {"prefactor_THz": 9.7, "log10_of_the_rate_per_second": {"r²SCAN": 6.2, "HSE06": 6.5, "DD-PBE0": 6.4, "HISS": 6.1, "HSE06, relaxed": 6.6}, "range_in_decades": 0.4}, "250 °C": {"prefactor_THz": 9.7, "log10_of_the_rate_per_second": {"r²SCAN": 8.2, "HSE06": 8.4, "DD-PBE0": 8.3, "HISS": 8.1, "HSE06, relaxed": 8.4}, "range_in_decades": 0.3}, "400 °C": {"prefactor_THz": 9.7, "log10_of_the_rate_per_second": {"r²SCAN": 9.2, "HSE06": 9.4, "DD-PBE0": 9.4, "HISS": 9.2, "HSE06, relaxed": 9.4}, "range_in_decades": 0.2}}, "notes": ["At the end, relaxing in HSE06 led to another structure, with a move of 0.6 Å, so that has no value."]}], "barriers_of_the_other_hops_that_were_found,_in_r²SCAN_at_the_lower_cutoff_eV": [3.35], "notes": ["r²SCAN's search also met a minimum 1.32 eV under the start, with the defect 3.5 Å away and 13 of the atoms moved by over 0.5 Å. That may be a gain of the film's own."]}], "note_on_the_runs": "A run of rough relaxations has up to four, with the time of all and the steps of the longest.", "run_times": ["rough r²SCAN relaxations of a search, in our DFT code, 5 runs (180 atoms): 455 to 771 s each on 4 vCPUs (AMD EPYC).", "rough r²SCAN bands, with their saddles and descents, in our DFT code, 25 runs (180 atoms): 201 to 3,145 s each on 4 vCPUs (AMD EPYC, Intel Xeon).", "r²SCAN saddle search and single point, in our DFT code (180 atoms): 365 s on 8 vCPUs (Intel Xeon).", "single points in HSE06, DD-PBE0, HISS, with the search for lower states, in our DFT code, 2 runs (180 atoms): 44 to 73 s each on one H100.", "HSE06 saddle search and single point, in our DFT code (180 atoms): 36 s on one H100.", "r²SCAN relaxation and single point, in our DFT code (180 atoms): 273 s on 8 vCPUs (Intel Xeon).", "HSE06 relaxation and single point, in our DFT code (180 atoms): 25 s on one H100.", "the whole cell's rough r²SCAN force constants, by finite differences, in our DFT code, 3 runs (180 atoms): 179 to 197 s each on one H100.", "single points in r²SCAN, HSE06, DD-PBE0, HISS, with the search for lower states, in our DFT code, 2 runs (180 atoms): 43 s each on one H100."]}